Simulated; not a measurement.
{"property": "segregation of a dopant, solute or vacancy to a planar fault", "host": "InN", "host_structure": "wurtzite", "fault": "I1 stacking fault on (0 0 0 1)", "guest": "Y on a site of In, neutral", "series": ["Guests on sites of In at the I1 stacking fault on (0 0 0 1) in wurtzite InN"], "definition": "A segregation energy is that of the cell with the guest at a site, less that with it at the reference, 12.5 Å from the fault's middle. A negative one means that the fault binds the guest. The record is for this charge alone, which needn't be the stable one.", "method": "r²SCAN, with plane waves and PAW, in a fixed periodic cell of 216 sites, in which the faults lie 26 Å apart and the guest 12.3 Å from its images. The learned potential PET-MAD, which knows no charge, relaxed 24 starts, with the guest or its neighbours pushed off each site. r²SCAN relaxed every atom, from each ideal site, shaken and without symmetry. The plane waves faded out smoothly about a cutoff of 510 eV, with Gaussian smearing of 0.01 eV, and energies are taken to zero width. The k-mesh was 2×2×1, shifted off Γ. The DFT code's search for lower electronic states ran on each final structure, and included magnetic ones. HSE06 and PBEsol repeated the main sites as single points on r²SCAN's structures, at 480 and 480 eV. The structures were scaled by 0.998 for PBEsol, which brings the pure host to that functional's own volume. There is no spin–orbit coupling, and no vibration or temperature. Neighbours are listed out to 2.64 Å, or to 1.22 times the nearest one's distance if that is more.", "known_errors": "No segregation energy has been checked against a measurement. Wider or longer cells moved ten guests' energies by 0.003 eV (3%) on average, and at most by 0.019. A search with about three times the starts, and harder shakes, changed one of 32 cases drawn at random by over 0.01 eV: an interstitial H, by 0.08. None of those guests had a lone pair.", "segregation_energy_on_the_site_nearest_the_fault's_middle_eV": {"r2SCAN": 0.004, "HSE06": 0.002, "PBEsol": 0.01}, "agreement": "Every method is within 0.01 of zero.", "lowest_site_near_the_fault": {"height_ang": 4.65, "segregation_energy_eV": {"r2SCAN": 0.002, "HSE06": 0.002, "PBEsol": 0.002}}, "sites": [{"height_ang": -1.09, "segregation_energy_eV": {"r2SCAN": 0.004, "HSE06": 0.002, "PBEsol": 0.01}, "r2SCAN": {"without_the_guest": {"stacking": "cubic", "neighbours_ang": "3 N at 2.163, 1 N at 2.176", "bader_charge_e": 1.55}, "neighbours_ang": "3 N at 2.235, 1 N at 2.257", "move_off_the_site_ang": 0.03, "bader_charge_e": 2.02, "gap_on_a_mesh_that_misses_the_band_edges_eV": 1.12}}, {"height_ang": 1.78, "segregation_energy_eV": {"r2SCAN": 0.064, "HSE06": 0.061, "PBEsol": 0.058}, "r2SCAN": {"without_the_guest": {"stacking": "hexagonal", "neighbours_ang": "3 N at 2.164, 1 N at 2.170", "bader_charge_e": 1.54}, "neighbours_ang": "4 N at 2.237", "move_off_the_site_ang": 0.0, "bader_charge_e": 2.01, "gap_on_a_mesh_that_misses_the_band_edges_eV": 1.11}}, {"height_ang": -3.95, "segregation_energy_eV": {"r2SCAN": 0.007}, "r2SCAN": {"without_the_guest": {"stacking": "hexagonal", "neighbours_ang": "3 N at 2.162, 1 N at 2.169", "bader_charge_e": 1.55}, "neighbours_ang": "3 N at 2.235, 1 N at 2.246", "move_off_the_site_ang": 0.04, "bader_charge_e": 2.02, "gap_on_a_mesh_that_misses_the_band_edges_eV": 1.12}}, {"height_ang": 4.65, "segregation_energy_eV": {"r2SCAN": 0.002, "HSE06": 0.002, "PBEsol": 0.002}, "r2SCAN": {"without_the_guest": {"stacking": "hexagonal", "neighbours_ang": "3 N at 2.162, 1 N at 2.170", "bader_charge_e": 1.55}, "neighbours_ang": "3 N at 2.236, 1 N at 2.247", "move_off_the_site_ang": 0.03, "bader_charge_e": 2.02, "gap_on_a_mesh_that_misses_the_band_edges_eV": 1.11}}, {"height_ang": 10.37, "segregation_energy_eV": {"r2SCAN": 0.0}, "r2SCAN": {"without_the_guest": {"stacking": "hexagonal", "neighbours_ang": "3 N at 2.162, 1 N at 2.170", "bader_charge_e": 1.55}, "neighbours_ang": "3 N at 2.235, 1 N at 2.247", "move_off_the_site_ang": 0.03, "bader_charge_e": 2.02, "gap_on_a_mesh_that_misses_the_band_edges_eV": 1.11}}, {"height_ang": -12.54, "role": "the reference", "stands_at_eV": 0.0, "r2SCAN": {"without_the_guest": {"stacking": "hexagonal", "neighbours_ang": "3 N at 2.162, 1 N at 2.170", "bader_charge_e": 1.55}, "neighbours_ang": "3 N at 2.235, 1 N at 2.247", "move_off_the_site_ang": 0.03, "bader_charge_e": 2.02, "gap_on_a_mesh_that_misses_the_band_edges_eV": 1.11}}], "change_in_the_fault's_energy_for_each_percent_of_those_sites_mJ_per_m2": {"about": "It's an estimate for dilute guests spread at random, with no segregation. One part sums the energies on the 4 atomic planes of In nearest the fault, and is uncertain by about 0.3, from the reference alone. The other is from the clean fault's energies in the DFT code under biaxial strains of ±2%, as each per cent changes the lattice by +0.052%, taken as alike along all axes.", "r2SCAN": 1.4, "its_parts": {"from_the_sites": 1.1, "from_the_lattice": 0.3}}, "relaxation_volume_at_the_reference_from_the_cell's_pressure_r2SCAN_ang3": 4.9, "clean_fault_r2SCAN": {"energy_mJ_per_m2": 40.8, "expansion_along_the_normal_ang": 0.02, "volume_for_each_site_ang3": 15.6}, "perfect_crystal_r2SCAN": {"space_group": "P6_3mc (186)", "unstrained_cell_to_which_the_indices_refer": {"a_ang": 3.548, "b_ang": 3.548, "c_ang": 5.722, "alpha": 90.0, "beta": 90.0, "gamma": 120.0}, "bulk_modulus_at_fixed_shape_and_sites_GPa": 140, "unstrained_gap_eV": 0.08}, "structures_r2SCAN": {"about": "The atoms are those nearest the guest, in Å from it, with z along the fault's normal.", "cell_ang": [[10.643, -6.145, 0.0], [0.0, 12.289, 0.0], [-1.774, 1.024, 25.769]], "at_a_height_of_-1.09_ang": ["Y 0.000 0.000 0.000", "N 1.843 -1.064 -0.686", "N -1.842 -1.064 -0.686", "N 0.000 2.128 -0.686", "N 0.000 0.000 2.257", "N 0.000 0.000 -3.482", "In 1.802 -1.041 -2.846", "In -1.802 -1.041 -2.846", "In 0.000 2.081 -2.846", "In 0.000 -2.054 2.926", "In 1.780 3.101 0.030", "In 1.778 1.027 2.926", "In -3.575 -0.009 0.030", "In -1.779 1.027 2.926", "In 3.575 -0.009 0.030", "In -1.795 -3.092 0.030", "In 1.795 -3.092 0.030", "In -1.780 3.101 0.030"], "at_the_reference": ["Y 0.000 0.000 0.000", "N -1.843 -1.064 -0.683", "N 1.843 -1.064 -0.683", "N 0.000 2.129 -0.683", "N 0.000 0.000 2.247", "N 0.000 0.000 -3.480", "In -1.802 -1.041 -2.844", "In 1.802 -1.041 -2.843", "In 0.000 2.081 -2.844", "In -1.778 -1.027 2.914", "In 1.778 -1.027 2.914", "In 0.000 2.053 2.914", "In 1.779 3.103 0.029", "In 3.576 -0.011 0.029", "In -1.798 -3.092 0.029", "In -3.576 -0.011 0.029", "In -1.779 3.103 0.029", "In 1.798 -3.092 0.029"]}, "run_times": ["r²SCAN relaxation of the perfect crystal, in the DFT code (4 atoms): 14 s on 8 vCPUs (AMD EPYC).", "r²SCAN relaxation of a fault, with single points of it and of the perfect crystal, in the DFT code (18 atoms): 140 s on 16 vCPUs (Intel Xeon).", "a search of a guest's sites and forms on the learned potential PET-MAD (216 atoms): 145 s on 16 vCPUs (AMD EPYC).", "r²SCAN runs of the wide cell without a guest, in the DFT code, 2 runs (216 atoms): 40 to 761 s each on 16 vCPUs (Intel Xeon).", "r²SCAN relaxation and single point of a guest at one site, in the DFT code, 6 runs (216 atoms): 497 to 958 s each on 16 vCPUs (AMD EPYC, Intel Xeon).", "HSE06 single points on r²SCAN's structures, in the DFT code (216 atoms): 4,344 s on 32 vCPUs (AMD EPYC 9755).", "PBEsol search for the perfect crystal's volume, in the DFT code (4 atoms): 5 s on 8 vCPUs (AMD EPYC).", "PBEsol single points on r²SCAN's structures, in the DFT code, 4 runs (216 atoms): 409 to 1,154 s each on 16 vCPUs (AMD EPYC 9755, Intel Xeon, Intel Xeon 6975P-C)."]}